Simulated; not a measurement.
{"series": "Rh clusters on Mo(110), with half a layer of O in threefold hollows (2×1)", "what_changes": "the number of atoms", "about": "These values are gathered from the members' own records, and the series may have further members that aren't given here. A pair of members is compared in the methods that have both. The methods disagree on it if two put it in opposite orders, each by more than any stated margin, and it's otherwise too close to tell if one is within that margin. Signs are counted likewise. A percentage is null where the mean size is within the margin. Agreement between methods doesn't show that they're right.", "quantities": [{"quantity": "energy per atom over the bulk metal, in eV", "methods_and_checks": ["Slab DFT in our DFT code, on the lowest flat and heaped clusters that a search with learned potentials and DFT found. Each semilocal method relaxed those, and any hybrid's or VASP's values are single points. A positive binding is a gain. One that breaks or much stretches a bond of the slab counts as reacted, and is used only where no other was found, or where most clusters react. A cluster is heaped if an atom sits on top of others, or stands over 1.2 Å above one and clearly further from the slab, so an upright one counts. Any other is called flat, and can be tilted, puckered or even three-dimensional. Either may be a saddle. This method missed our own marks against measurements. In r²SCAN+rVV10, dimers' binding on metals had a median error of 47% (0.09 eV; always guessing the measured median gives 34%), too strong in 6 of 14, with the right sign in 10 of 11 changes over 0.1 eV. Lone atoms' binding, nearly all on metals, had a median error of 26% (0.53 eV; always guessing the measured median gives 15%), too strong in 21 of 26, with the right sign in 48 of 62 changes over 0.1 eV. Whether the flat cluster of six is the lower gave the observed wetting in 50 of 59 pairs, and wrongly said 'wets' in 9 and 'does not wet' in 0, while guessing that metals alone are wetted gets 50. No nitride, silica or passivated face was among these. The search can miss a form's lowest cluster, and the slab, its mesh or a sheet's cell can be too small. A search of twice the effort from another seed, on 25 random pairs whose surface mostly stays intact, ended over 0.1 eV lower for 8 of 129 structures and as much higher for 1 (by at most 1.2 eV, or 11% of that one's binding against free atoms). It found 6 forms that the first hadn't, and missed 3. With a denser mesh (and a metal one layer thicker) or a wider sheet, the binding per atom of 12 clusters of four against free atoms moved by at most 0.09 eV (2%). Heaped less flat moved by at most 0.11 eV (10% of its mean size), but for one case whose new search missed the lowest heap, by 2.0 eV."], "members": [{"member": "2 atoms", "note": "In RPBE a structure is from another search. The surface reacts, and a lower structure may well have been missed.", "r²SCAN+rVV10": 0.81, "RPBE": 0.42, "PBEsol": 0.78}, {"member": "3 atoms", "note": "In RPBE a structure is from another search. The surface reacts, and a lower structure may well have been missed.", "r²SCAN+rVV10": 0.39, "RPBE": 0.27, "PBEsol": 0.42}], "agreement": {"margin": 0.04, "all methods": {"on_each_member's_sign": {"agree": 2, "disagree": 0}, "on_each_pair's_order": {"agree": 1, "disagree": 0}}, "RPBE against r²SCAN+rVV10": {"on_each_member's_sign": {"agree": 2, "disagree": 0}, "on_each_pair's_order": {"agree": 1, "disagree": 0}, "mean_difference": -0.255, "mean_absolute_difference_as_percent_of_the_mean_size": 42.5, "mean_absolute_difference_in_changes_between_members_as_percent_of_their_mean_size": 64.3}, "PBEsol against r²SCAN+rVV10": {"on_each_member's_sign": {"agree": 2, "disagree": 0}, "on_each_pair's_order": {"agree": 1, "disagree": 0}, "mean_difference": 0.0, "mean_absolute_difference_as_percent_of_the_mean_size": 5.0, "mean_absolute_difference_in_changes_between_members_as_percent_of_their_mean_size": 14.3}}}]}